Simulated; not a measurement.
{"series": "Adsorption of HCl on bixbyite Y₂O₃(111)", "what_changes": "how the surface is ended", "about": "These values are gathered from the members' own records, and the series may have further members that aren't given here. A pair of members is compared in the methods that have both. The methods disagree on it if two put it in opposite orders, each by more than any stated margin, and it's otherwise too close to tell if one is within that margin. Signs are counted likewise. A percentage is null where the mean size is within the margin. Agreement between methods doesn't show that they're right.", "quantities": [{"quantity": "adsorption energy, in eV", "methods_and_checks": ["Plane-wave PAW DFT, with one adsorbate in a periodic slab's cell. A learned potential proposed the poses, r²SCAN+rVV10 relaxed the best, and the other functionals took its lowest structure, which they relaxed again on metals and left as it was elsewhere, so another form may be lower in them. Each value is for the lowest structure found in which the adsorbate stays whole, counted from the clean slab and the free adsorbate, and is negative for binding. A member that reacted in every start, or in effect in its lowest structure, is missing. Reactions weren't searched for and no barrier was calculated, so a member with no remark on a lower product may be only metastable too. Members can also differ in their cell, as each one's coverage shows, and unlike surfaces in their slab's thickness and in how fully they're ended."], "members": [{"member": "bare bixbyite Y₂O₃(111)", "note": "0.5 per nm²; Cl bonded to the surface's Y at 3.26 Å; the search also met a lower product of a reaction, at -3.52 eV in r²SCAN+rVV10; its class is unchecked against measurements", "r²SCAN+rVV10": -0.44, "rev-vdW-DF2": -0.37, "RPBE-D3": -0.3, "HSE06-D3": -0.44, "ωB97M-V": -0.44}, {"member": "fluorinated bixbyite Y₂O₃(111), with 3.1 bridging F per nm²", "note": "0.5 per nm²; Cl partly bonded to the surface's Y at 3.35 Å; the search also met a lower product of a reaction, at -2.74 eV in r²SCAN+rVV10; its class is unchecked against measurements", "r²SCAN+rVV10": -0.38, "rev-vdW-DF2": -0.31, "RPBE-D3": -0.22, "HSE06-D3": -0.39, "ωB97M-V": -0.37}, {"member": "fluorinated bixbyite Y₂O₃(111), with 9.3 F per nm²", "note": "0.5 per nm²; Cl bonded to the surface's Y at 2.89 Å, hydrogen-bonded, with 1 Y–F bond of the slab opened; the search also met a lower product of a reaction, at -1.70 eV in r²SCAN+rVV10; its class is unchecked against measurements", "r²SCAN+rVV10": -0.58, "rev-vdW-DF2": -0.44, "RPBE-D3": -0.32, "HSE06-D3": -0.59, "ωB97M-V": -0.43}, {"member": "hydroxylated bixbyite Y₂O₃(111), with 3.1 bridging OH per nm²", "note": "0.5 per nm²; Cl partly bonded to the surface's Y at 3.40 Å; the search also met a lower product of a reaction, at -2.88 eV in r²SCAN+rVV10; its class is unchecked against measurements", "r²SCAN+rVV10": -0.32, "rev-vdW-DF2": -0.24, "RPBE-D3": -0.16, "HSE06-D3": -0.32, "ωB97M-V": -0.31}], "agreement": {"margin": 0.05, "all methods": {"on_each_member's_sign": {"agree": 4, "disagree": 0}, "on_each_pair's_order": {"agree": 4, "disagree": 0, "too_close_to_tell": 2}}, "rev-vdW-DF2 against r²SCAN+rVV10": {"on_each_member's_sign": {"agree": 4, "disagree": 0}, "on_each_pair's_order": {"agree": 6, "disagree": 0}, "mean_difference": 0.09, "mean_absolute_difference_as_percent_of_the_mean_size": 20.9, "mean_absolute_difference_in_changes_between_members_as_percent_of_their_mean_size": 26.2}, "RPBE-D3 against r²SCAN+rVV10": {"on_each_member's_sign": {"agree": 4, "disagree": 0}, "on_each_pair's_order": {"agree": 5, "disagree": 0, "too_close_to_tell": 1}, "mean_difference": 0.18, "mean_absolute_difference_as_percent_of_the_mean_size": 41.9, "mean_absolute_difference_in_changes_between_members_as_percent_of_their_mean_size": 42.9}, "HSE06-D3 against r²SCAN+rVV10": {"on_each_member's_sign": {"agree": 4, "disagree": 0}, "on_each_pair's_order": {"agree": 5, "disagree": 0, "too_close_to_tell": 1}, "mean_difference": -0.005, "mean_absolute_difference_as_percent_of_the_mean_size": 1.2, "mean_absolute_difference_in_changes_between_members_as_percent_of_their_mean_size": 4.8}, "ωB97M-V against r²SCAN+rVV10": {"on_each_member's_sign": {"agree": 4, "disagree": 0}, "on_each_pair's_order": {"agree": 5, "disagree": 0, "too_close_to_tell": 1}, "mean_difference": 0.0425, "mean_absolute_difference_as_percent_of_the_mean_size": 9.9, "mean_absolute_difference_in_changes_between_members_as_percent_of_their_mean_size": 53.6}}}]}